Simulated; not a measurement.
{"material": "amorphous Si₇₄Sc₂₆ oxynitride with 27% N", "family": "silicate, aluminate and oxynitride glasses", "design": {"Al": 0, "Mg": 0, "Sr": 0, "La": 0, "Y": 0, "Sc": 26, "Ta": 0, "Ti": 0, "nitrogen": 27}, "nominal_atomic_percent": {"Si": 27.95, "Sc": 9.82, "O": 45.43, "N": 16.8}, "method": "One small cell of this glass, which a learned potential quenched from the melt. r²SCAN in the DFT code relaxed the atoms without spin, in a cell whose volume the potential had set, and HSE06 was run on the result. A gap lies between a cell's highest filled and lowest empty levels at Γ, so tail and defect states count. The formation energy is from the elements' crystals and O₂ and N₂ molecules, with no correction. The quench is many orders of magnitude faster than any real melt's, and the glass has no hydrogen or pores, so a deposited film may be denser or lighter. This composition may crystallise, unmix or lose nitrogen when it is really melted.", "check_against_measurements": "None of these values has been checked against measurements.", "atoms_in_the_cell": {"N": 14, "O": 37, "Sc": 8, "Si": 23}, "shows_crystalline_order": false, "formation_energy_ev_per_atom": -2.523, "r2scan_gap_ev": 3.22, "hse06_gap_ev": 4.437, "relaxation": {"converged": true, "steps": 8, "energy_change_ev": -0.135, "largest_force_left_ev_per_angstrom": 0.039}, "structure_from_the_learned_potential": {"cubic_cell_side_angstrom": 10.209, "positions_angstrom": {"N": [[5.311, 3.427, 3.39], [2.287, 9.566, 7.984], [6.779, 3.0, 8.628], [7.638, 0.852, 7.743], [3.512, 3.251, 5.636], [8.712, 1.589, 0.086], [4.341, 4.398, 9.016], [2.739, 2.18, 3.263], [3.437, 8.131, 5.556], [8.264, 8.619, 6.328], [8.41, 2.925, 5.957], [6.057, 8.624, 1.553], [3.832, 9.773, 0.206], [4.18, 5.581, 5.291]], "O": [[1.193, 7.153, 8.253], [0.117, 3.158, 7.751], [1.861, 3.803, 9.982], [8.765, 7.101, 8.75], [0.407, 2.391, 1.497], [9.786, 9.419, 8.422], [6.193, 7.533, 5.357], [6.58, 4.755, 5.346], [1.638, 5.186, 4.587], [5.087, 6.899, 7.523], [9.877, 0.718, 6.363], [0.984, 2.589, 5.292], [3.714, 5.34, 2.396], [6.269, 6.091, 2.678], [8.32, 1.914, 2.811], [2.757, 0.556, 5.491], [2.056, 5.114, 7.17], [7.939, 7.975, 3.504], [8.312, 6.931, 1.196], [5.976, 4.195, 0.934], [3.328, 7.068, 10.189], [0.614, 5.185, 2.208], [5.195, 0.942, 2.324], [0.569, 7.236, 3.744], [5.916, 2.442, 5.856], [9.118, 5.002, 4.243], [3.759, 2.804, 1.041], [9.8, 10.071, 2.052], [4.526, 10.084, 7.458], [9.411, 4.923, 9.808], [6.848, 5.684, 9.323], [8.651, 5.565, 6.694], [2.445, 8.251, 2.23], [6.128, 0.698, 10.102], [6.743, 10.099, 4.581], [3.309, 1.786, 8.902], [1.25, 8.702, 0.12]], "Sc": [[0.087, 5.534, 7.934], [6.781, 1.677, 3.892], [0.155, 8.282, 2.02], [7.318, 7.034, 7.331], [1.89, 3.676, 1.942], [2.836, 6.927, 3.722], [3.366, 6.18, 8.483], [10.129, 3.025, 9.774]], "Si": [[2.735, 4.734, 5.763], [5.111, 3.89, 5.135], [1.001, 8.713, 8.664], [4.719, 7.094, 5.931], [7.016, 7.483, 2.204], [8.848, 9.952, 7.184], [10.007, 2.327, 6.366], [5.954, 4.272, 9.495], [8.321, 6.141, 9.953], [5.378, 10.003, 1.034], [5.282, 4.863, 2.285], [4.223, 2.26, 2.537], [2.51, 2.056, 4.921], [2.853, 8.428, 0.659], [7.349, 1.457, 9.356], [9.319, 1.365, 1.666], [3.227, 9.563, 6.483], [8.179, 4.564, 5.494], [0.282, 5.632, 3.703], [3.355, 3.207, 9.67], [7.355, 8.663, 4.9], [7.1, 2.328, 7.017], [3.578, 0.185, 8.8]]}}, "structure_relaxed_by_dft": {"cubic_cell_side_angstrom": 10.209, "positions_angstrom": {"N": [[5.294, 3.43, 3.382], [2.295, 9.551, 7.979], [6.787, 3.006, 8.631], [7.638, 0.863, 7.732], [3.483, 3.262, 5.626], [8.697, 1.605, 0.081], [4.351, 4.386, 9.031], [2.738, 2.14, 3.262], [3.452, 8.136, 5.552], [8.263, 8.615, 6.351], [8.397, 2.909, 5.926], [6.077, 8.634, 1.564], [3.857, 9.774, 0.189], [4.196, 5.575, 5.288]], "O": [[1.176, 7.162, 8.281], [0.08, 3.127, 7.746], [1.869, 3.775, 9.976], [8.746, 7.13, 8.763], [0.4, 2.33, 1.475], [9.785, 9.464, 8.449], [6.2, 7.528, 5.392], [6.58, 4.759, 5.346], [1.659, 5.237, 4.6], [5.074, 6.896, 7.53], [9.88, 0.704, 6.344], [0.965, 2.603, 5.276], [3.738, 5.389, 2.393], [6.266, 6.101, 2.678], [8.299, 1.914, 2.805], [2.728, 0.557, 5.508], [2.039, 5.135, 7.176], [7.932, 7.96, 3.533], [8.301, 6.926, 1.195], [5.989, 4.193, 0.94], [3.363, 7.085, 10.179], [0.624, 5.089, 2.243], [5.216, 0.952, 2.321], [0.584, 7.225, 3.685], [5.884, 2.453, 5.868], [9.127, 5.026, 4.273], [3.769, 2.806, 1.048], [9.75, 10.059, 2.052], [4.534, 10.094, 7.438], [9.391, 4.946, 9.783], [6.839, 5.691, 9.321], [8.625, 5.547, 6.719], [2.468, 8.265, 2.215], [6.126, 0.714, 10.094], [6.775, 10.104, 4.612], [3.329, 1.783, 8.881], [1.275, 8.728, 0.118]], "Sc": [[0.068, 5.562, 7.932], [6.786, 1.66, 3.9], [0.254, 8.347, 2.017], [7.289, 7.035, 7.354], [1.865, 3.59, 1.923], [2.874, 6.89, 3.675], [3.377, 6.162, 8.51], [10.1, 3.023, 9.764]], "Si": [[2.733, 4.754, 5.777], [5.09, 3.895, 5.126], [0.99, 8.727, 8.668], [4.714, 7.091, 5.937], [7.025, 7.488, 2.221], [8.854, 9.957, 7.191], [9.991, 2.317, 6.352], [5.965, 4.274, 9.501], [8.301, 6.154, 9.957], [5.397, 10.007, 1.028], [5.294, 4.859, 2.292], [4.222, 2.246, 2.535], [2.494, 2.048, 4.926], [2.881, 8.437, 0.643], [7.343, 1.467, 9.34], [9.283, 1.36, 1.657], [3.24, 9.566, 6.475], [8.172, 4.555, 5.498], [0.298, 5.624, 3.702], [3.363, 3.187, 9.672], [7.351, 8.652, 4.922], [7.086, 2.336, 7.01], [3.594, 0.179, 8.784]]}}, "run_times": ["a learned potential's quench at 7 K/ps in LAMMPS, 4 melts to a run, 4 runs (400 to 402 atoms): 4,187 to 5,586 s each on 4 vCPUs (AMD EPYC).", "a learned potential's quench of 6 small cells in LAMMPS (82 atoms): 287 s on 4 vCPUs (AMD EPYC).", "r²SCAN relaxation, 6 runs (77 to 82 atoms): 43 to 112 s each on 16 vCPUs (Intel Xeon).", "r²SCAN single point, 6 runs (77 to 82 atoms): 7 to 16 s each on 16 vCPUs (Intel Xeon).", "HSE06 single point, 6 runs (77 to 82 atoms): 21 to 35 s each on 16 vCPUs (Intel Xeon)."]}